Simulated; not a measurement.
{"formula": "Mg3Rh2Ga7", "space_group": "C2/c", "property": "Bader charges", "method": {"name": "r²SCAN, with Bader's analysis of the density", "program": "our DFT code", "known_error": "In our tests on over 100 crystals, our DFT code's and VASP's mean charges of an element differed by 0.01 e in the median, and by about 0.3 e at most, in perchlorates, where our DFT code's match a calculation with all the electrons."}, "notes": ["Sites are numbered by element in the order of the structure's list, and are given only where an element's atoms differ by 0.05 e or more.", "A Bader charge is not an oxidation state: in a salt it's usually smaller, and in an alloy it also counts how the atoms share the space.", "Our own script averages the atoms' charges, and gives any maximum of the density on a bond between two like atoms of a non-metal or metalloid to those atoms.", "Electrons between the atoms, as in an electride, count as an atom's unless the density has a maximum there."], "structure": {"cell": {"a": 9.19, "b": 9.449, "c": 9.573, "beta": 93.3}, "sites": [["Mg", "4e", 0, 0.1407, 0.25], ["Mg", "8f", 0.1877, 0.4455, 0.3054], ["Rh", "8f", 0.2453, 0.2759, 0.8511], ["Ga", "4e", 0, 0.7774, 0.25], ["Ga", "8f", 0.059, 0.3714, 0.0173], ["Ga", "8f", 0.122, 0.0612, 0.9731], ["Ga", "8f", 0.2208, 0.3359, 0.5964]], "relaxed_in": "r²SCAN", "starting_structure": "a guess, made by putting other elements into another crystal's structure, and relaxing or resizing it with learned potentials"}, "values": {"mean_charges_e": {"Mg": 1.57, "Rh": -1.65, "Ga": -0.2}, "charges_of_unlike_sites_e": {"Ga1": 0.18, "Ga2": -0.25, "Ga3": -0.18, "Ga4": -0.36}, "mean_basin_volumes_Å3": {"Mg": 6.6, "Rh": 24.1, "Ga": 19.9}}, "ground_state": {"method": "r²SCAN", "program": "our DFT code", "energy_above_hull_meV_per_atom": 0, "magnetic_order": "none"}, "run_times": {"this_property": ["Our DFT code, r²SCAN single point with Bader charges (24 atoms, 240 k-points): 54 s on 16 vCPUs (AMD EPYC)."]}}